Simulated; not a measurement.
{"material": "Pnnm Zr₂Se(110) on Fm-3m KI(100)", "family": "metals on semiconductors and insulators", "design": {"substrate": "KI", "film": "Zr2Se", "fit": 1}, "method": "One abrupt interface between two stoichiometric slabs in vacuum, at 0 K, with the film strained to the substrate. Indices are on the axes of each space group's standard setting. Each crystal was relaxed beforehand in r²SCAN+rVV10 in VASP. The learned potential PET-MAD ranked its faces and endings, and with D3 chose the arrangement, and but for magnetic metals and some other magnets set the film's thinning and inner displacements and each slab's far face, which DFT holds as they are. r²SCAN+rVV10 in our DFT code (PAW, 480 eV, dipole correction) relaxed up to 6 Å on each side of the interface, and the same atoms of each slab alone, for up to three pairs of endings. The values are those of the pair with the highest work of separation less the cost of its two cuts, which is the potential's less what the bare slabs gain in DFT. Band edges are those of the unstrained bulk crystals in HSE06, plus any spin–orbit shift from r²SCAN in VASP, lined up by the atoms' potentials in each slab's middle, and followed to the interface along any field there.", "check_against_measurements": {"summary": "The barriers were compared with published measurements on 249 pairs, whatever face was measured and with a pair's two barriers related by its measured gap, and were 0.45 eV off for electrons and 0.53 for holes (root mean square), with the largest misses on wide gaps. Their differences between two substrates under one metal beat predicting none, though for electrons only narrowly without the gaps of over 5 eV, but those between two metals on one substrate didn't: they were 0.44 eV off against 0.38, though 70% of those measured at 0.2 eV or more had the right sign. The works were compared with those of 62 pairs, mostly from liquid drops on ceramics or glass and then raised by 28% (the median by which the solid metals' calculated surface energies exceed their liquids' measured surface tensions), and were 0.76 J/m² too high on average, most of all on nitrides, SiC and diamond, and their differences were worse than predicting none (1.04 against 0.54 J/m²). The dipole is unchecked. Where two metals' barriers were calculated to differ by 0.65 eV or more, the measured difference was typically a third of that, so a ranking of metals is the calculation's, and may not hold in real contacts. The 25 electron barriers that were calculated at 0.6 eV or less, with 1.5 eV or more for holes, were 0.5 eV too low on average. About a fifth of the library was added after this comparison: most of its magnets, ordered alloys and semimetals, every crystal of over 24 atoms, and those with Pr, Nd or a noble gas. Eleven electron barriers with those metals, seven of them Cr's, were then 0.77 eV off, or 0.43 without Cr on BN, which was 2.2 eV too low. Three more were stopped unfinished.", "properties": {"electron barrier": {"bar": "missed, with an error in a change of substrate of 0.63 eV, against a bar of 0.40 and 1.31 for predicting no change", "least_change_taken_as_resolved": "0.65 eV"}, "hole barrier": {"bar": "missed, with an error in a change of substrate of 0.80 eV, against a bar of 0.40 and 1.71 for predicting no change", "least_change_taken_as_resolved": "0.8 eV"}}, "failed": {"a barrier's change between two metals on one substrate": "an error of 0.44 eV, against a bar of 0.40 and 0.38 for predicting no change", "work of separation": "an error in a change of 1.04 J/m², against a bar of 0.45 and 0.54 for predicting no change"}}, "known_limit": "Against measurements of liquid metals on crystals with a gap, this method's works of separation did worse than predicting no change. They are those of ideal, clean faces, and can be many times the measured ones, above all on diamond, SiC and nitrides. Our DFT code often warns that a k-mesh, which is shifted off Γ, lacks the crystal's symmetry. For 107 bulk crystals with that warning, the HSE06 gaps were within 0.1 eV of VASP's. Its effect on the slabs is untested.", "warnings": ["Only those faces of Zr₂Se that have small cells were tried, so it may have one of lower energy.", "Nothing tests how far the two crystals would react in time, or whether this interface could be grown. Other faces, endings or oxygen contents can give very different values."], "caution": "Some of these results are doubtful; see the notes after them.", "substrate": {"formula": "KI", "space_group": "Fm-3m", "lattice_lengths_A": [7.013, 7.013, 7.013], "face": "(100)", "cells_in_the_ending": 1, "outer_planes_before_relaxing": "KI, KI at 3.5 Å", "on_the_relaxed_bare_face": "each element's outermost atom lies at a depth of 0.0 Å for I and 0.1 Å for K", "hse06_gap_eV": 4.71, "r2scan_rvv10_gap_without_spin_orbit_coupling_eV": 4.57, "spin_orbit_coupling_included": true, "bare_ionisation_energy_eV": 5.89, "bare_electron_affinity_eV": 1.18}, "film": {"formula": "Zr2Se", "space_group": "Pnnm", "lattice_lengths_A": [12.661, 15.819, 3.618], "face": "(110)", "cells_in_the_ending": 1, "outer_planes_before_relaxing": "Zr, Zr at 0.5 Å, Se at 0.8 Å, Zr₂Se₂ at 1.2 Å", "on_the_relaxed_bare_face": "each element's outermost atom lies at a depth of 0.0 Å for Zr and 0.5 Å for Se", "note": "The lattice lengths are the unstrained crystal's, and the bare levels the strained film's.", "bare_work_function_eV": 3.33}, "fit": "2 cells of Zr₂Se(110) on 6 of KI(100), with [001] along [001], in 147.5 Å² and 216 atoms; the film is strained by +3.8% and −3.1% in the plane and +0.0% along its normal", "values": {"electron_barrier_eV": 0.57, "hole_barrier_eV": 4.14, "work_of_separation_J_per_m2": 0.52, "shortest_distance_across_A": 3.05, "interface_dipole_eV": 1.58}, "standard_errors": {"electron_barrier_eV": 0.09, "hole_barrier_eV": 0.09, "interface_dipole_eV": 0.22, "shortest_distance_across_A": 0.02}, "definitions": {"electron_barrier_eV": "The substrate's conduction edge less the Fermi level.", "hole_barrier_eV": "The Fermi level less the substrate's valence edge.", "work_of_separation_J_per_m2": "The energy to part the interface into two relaxed slabs, with the film still strained.", "shortest_distance_across_A": "The shortest distance between an atom of the substrate and one of the film.", "interface_dipole_eV": "How far joining raises the film's levels against the substrate's, from where a common vacuum level puts them.", "standard_errors": "Rough allowances for tied endings, a field in a slab, charge in r²SCAN's bands or a semimetal's gap on the k-mesh. They aren't statistical, and leave out the method's own error."}, "search": ["the learned potential PET-MAD, with D3's dispersion, relaxed 30 placings of 3 pairs of endings, and has a work of separation of 0.60 J/m² for this one", "KI ends, before relaxing and in one cell of its face, in KI, KI at 3.5 Å", "Zr₂Se ends, before relaxing and in one cell of its face, in Zr, Zr at 0.5 Å, Se at 0.8 Å, Zr₂Se₂ at 1.2 Å"], "other_endings": ["in the same DFT with Zr₂Se ending in Zr₂, Zr at 0.5 Å, Zr at 1.0 Å, Se at 1.3 Å, which ranks 0.01 J/m² behind: electron barrier 0.38 eV, hole barrier 4.33 eV, dipole +2.02 eV and work of separation 0.52 J/m², with a bare work function of 3.58 eV for Zr₂Se and Zr–I nearest across (its joined cell's furthest atom, of K, moved 1.16 Å)", "in the same DFT with Zr₂Se ending in Zr, Zr at 0.5 Å, Zr at 1.0 Å, Se at 1.3 Å (the cut goes through a plane of Zr₂, and leaves it partly filled, with Zr), which ranks 0.03 J/m² behind: electron barrier 0.61 eV, hole barrier 4.10 eV, dipole +1.46 eV and work of separation 0.53 J/m², with a bare work function of 3.25 eV for Zr₂Se and Zr–I nearest across (its joined cell's furthest atom, of K, moved 1.16 Å)", "another pair of endings ties with the first, in this ranking or in the potential's alone, so its values could have come first"], "bonding": "shortest distance across 3.05 Å (Zr–I, the film's atom first); contacts within 1.17 times their covalent radii and 0.7 Å of both atoms' shortest: Zr–I 6.8 per nm² at 3.05–3.63 Å, Se–K 3.4 per nm² at 3.21–3.64 Å, Zr–K 5.4 per nm² at 3.48–3.83 Å", "structure": {"cell_A": [[4.959, 4.959, 0.0], [-14.877, 14.877, 0.0], [0.0, 0.0, 51.84]], "symbols": "K I K I K I K I K I K I K I K I K I K I K I K I K I K I K I K I K I K I K I K I K I K I K I K I K I K I K I K I K I K I K I K I K I K I K I K I Zr Zr Zr Zr Se Zr Se Se Zr Zr Se Zr Se Zr Zr Zr Zr Se Zr Zr Se Zr Zr Zr Zr Se Zr Se Zr Zr Se Se Zr Se Zr Zr Zr Zr Zr Zr Se Zr Se Se Zr Zr Se Zr Se Zr Zr Zr Zr Se Zr Zr Se Zr Zr Zr Zr Se Zr Se Zr Zr Se Se Zr Se Zr Zr Zr Zr Zr Zr Se Zr Se Se Zr Zr Se Zr Se Zr Zr Zr Zr Se Zr Zr Se Zr Zr Zr Zr Se Zr Se Zr Zr Se Se Zr Se Zr Zr Zr Zr Zr Zr Se Zr Se Se Zr Zr Se Zr Se Zr Zr Zr Zr Se Zr Zr Se Zr Zr Zr Zr Se Zr Se Zr Zr Se Se Zr Se Zr Zr", "substrate_atoms": 72, "positions_from_the_learned_potential_A": [[-7.44, 12.4, 6.55], [-9.92, 9.92, 6.52], [-9.91, 9.93, 10.02], [-7.44, 12.4, 10.04], [-7.44, 12.4, 13.54], [-9.92, 9.92, 13.54], [-4.96, 14.88, 17.05], [-7.44, 12.4, 17.05], [-7.37, 12.35, 20.45], [-5.02, 14.92, 20.59], [-10.28, 10.67, 23.88], [-6.61, 12.5, 24.36], [-12.39, 12.4, 6.55], [-9.92, 14.88, 6.52], [-9.91, 14.89, 10.02], [-7.44, 17.36, 10.04], [-7.44, 17.36, 13.54], [-9.92, 14.88, 13.54], [-9.92, 14.88, 17.05], [-7.44, 17.36, 17.05], [-7.73, 17.28, 20.39], [-10.02, 14.61, 20.55], [-10.03, 14.35, 23.98], [-8.3, 17.32, 23.72], [-2.48, 7.44, 6.55], [-4.96, 4.96, 6.52], [-4.95, 4.97, 10.02], [-2.48, 7.44, 10.04], [-2.48, 7.44, 13.54], [-4.96, 4.96, 13.54], [-4.96, 4.96, 17.05], [-2.48, 7.44, 17.05], [-2.44, 7.4, 20.55], [-5.0, 5.01, 20.74], [-4.93, 5.02, 24.16], [-2.16, 7.2, 24.37], [-7.44, 7.44, 6.55], [-4.96, 9.92, 6.52], [-4.95, 9.93, 10.02], [-2.48, 12.4, 10.04], [-2.48, 12.4, 13.54], [-4.96, 9.92, 13.54], [-4.96, 9.92, 17.05], [-2.48, 12.4, 17.05], [-7.41, 7.59, 20.46], [-4.82, 9.97, 20.7], [-4.11, 9.91, 24.09], [-7.36, 8.31, 23.98], [-12.39, 17.36, 6.55], [-14.88, 14.88, 6.52], [-14.86, 14.89, 10.02], [2.48, 2.48, 10.04], [2.48, 2.48, 13.54], [0.0, 0.0, 13.54], [4.96, 4.96, 17.05], [2.48, 2.48, 17.05], [-12.51, 17.11, 20.45], [4.65, 4.9, 20.53], [4.18, 4.79, 23.93], [-12.63, 16.58, 23.87], [-2.48, 2.48, 6.55], [0.0, 4.96, 6.52], [0.01, 4.97, 10.02], [2.48, 7.44, 10.04], [2.48, 7.44, 13.54], [0.0, 4.96, 13.54], [0.0, 4.96, 17.05], [2.48, 7.44, 17.05], [2.29, 7.38, 20.42], [-0.1, 4.8, 20.89], [-0.18, 4.1, 24.36], [1.83, 6.95, 25.2], [-2.9, 6.52, 45.3], [-5.05, 8.69, 45.32], [-12.78, 16.42, 44.74], [-7.52, 11.17, 44.31], [-10.27, 11.43, 44.25], [-12.42, 13.57, 43.78], [0.2, 3.44, 43.98], [-7.33, 8.5, 43.8], [-2.56, 3.72, 43.74], [-5.23, 6.39, 43.36], [-2.55, 6.18, 42.56], [-9.55, 13.19, 42.26], [-12.15, 15.79, 42.2], [-0.08, 1.23, 42.26], [-8.91, 10.07, 41.9], [-5.77, 9.41, 41.69], [-0.64, 4.27, 41.33], [-5.67, 6.83, 40.75], [-3.71, 4.86, 40.44], [-12.49, 13.66, 40.52], [-10.53, 11.7, 40.19], [1.8, 1.85, 39.72], [-7.93, 11.58, 39.3], [-7.28, 8.43, 39.08], [-1.28, 2.42, 38.82], [-1.58, 5.21, 38.76], [-4.15, 7.8, 38.76], [-11.18, 14.82, 38.41], [-10.99, 12.16, 37.54], [-13.7, 14.87, 37.25], [-8.86, 10.04, 37.22], [0.9, 2.73, 37.2], [-3.83, 5.0, 37.17], [-5.93, 7.08, 36.8], [-6.2, 9.85, 36.5], [-0.88, 4.52, 36.05], [-8.56, 12.22, 35.59], [-10.97, 14.6, 35.53], [-3.77, 7.42, 35.08], [1.55, 2.09, 34.62], [-1.2, 2.37, 34.32], [-3.3, 4.46, 33.95], [-5.55, 9.21, 33.93], [-13.15, 14.3, 33.91], [-8.31, 9.47, 33.88], [-11.01, 12.18, 33.59], [-8.35, 11.98, 32.72], [-0.5, 4.14, 32.37], [-3.07, 6.73, 32.37], [-5.85, 7.03, 32.31], [0.16, 1.02, 32.04], [-11.59, 15.24, 31.83], [-6.42, 10.07, 31.41], [-11.47, 12.64, 30.95], [-9.51, 10.66, 30.63], [-3.42, 4.59, 30.66], [-1.47, 2.64, 30.34], [-4.02, 7.68, 29.83], [1.12, 2.54, 29.37], [-13.11, 14.3, 29.27], [-7.08, 8.2, 28.9], [-7.39, 11.02, 28.93], [-9.95, 13.65, 28.92], [-2.03, 5.69, 28.43], [-1.84, 3.03, 27.76], [-4.68, 5.86, 27.66], [0.17, 1.01, 27.27], [-4.93, 8.52, 27.17], [-9.66, 10.79, 27.47], [-11.64, 12.9, 26.96], [-12.01, 15.68, 26.86], [-6.94, 10.31, 26.36], [-0.42, 9.0, 45.3], [-2.57, 11.16, 45.32], [-10.31, 18.9, 44.74], [-5.04, 13.65, 44.31], [-7.79, 13.91, 44.25], [-9.94, 16.05, 43.78], [2.68, 5.92, 43.98], [-4.85, 10.98, 43.8], [-0.08, 6.2, 43.74], [-2.75, 8.87, 43.36], [-0.07, 8.66, 42.56], [-7.07, 15.67, 42.26], [-9.67, 18.27, 42.2], [2.4, 3.71, 42.26], [-6.43, 12.55, 41.9], [-3.29, 11.89, 41.69], [1.84, 6.75, 41.33], [-3.19, 9.31, 40.75], [-1.23, 7.34, 40.44], [-10.01, 16.14, 40.52], [-8.06, 14.18, 40.19], [4.28, 4.33, 39.72], [-5.46, 14.06, 39.3], [-4.8, 10.91, 39.08], [1.2, 4.9, 38.82], [0.9, 7.69, 38.76], [-1.68, 10.28, 38.76], [-8.7, 17.3, 38.41], [-8.51, 14.64, 37.54], [-11.22, 17.35, 37.25], [-6.38, 12.52, 37.22], [3.38, 5.21, 37.2], [-1.35, 7.48, 37.17], [-3.45, 9.56, 36.8], [-3.72, 12.33, 36.5], [1.6, 7.0, 36.05], [-6.08, 14.7, 35.59], [-8.49, 17.08, 35.53], [-1.29, 9.89, 35.08], [4.03, 4.57, 34.62], [1.27, 4.85, 34.32], [-0.82, 6.94, 33.95], [-3.07, 11.69, 33.93], [-10.67, 16.78, 33.91], [-5.83, 11.95, 33.88], [-8.54, 14.65, 33.59], [-5.87, 14.46, 32.72], [1.98, 6.62, 32.37], [-0.6, 9.21, 32.37], [-3.37, 9.51, 32.31], [2.64, 3.5, 32.04], [-9.11, 17.72, 31.83], [-3.96, 12.54, 31.41], [-8.98, 15.13, 30.96], [-7.05, 13.15, 30.61], [-0.94, 7.06, 30.66], [1.01, 5.12, 30.33], [-1.56, 10.13, 29.82], [3.61, 5.01, 29.39], [-10.62, 16.76, 29.27], [-4.6, 10.7, 28.85], [-4.95, 13.49, 28.93], [-7.5, 16.1, 28.9], [0.4, 8.19, 28.46], [0.64, 5.52, 27.76], [-2.22, 8.26, 27.49], [2.67, 3.52, 27.27], [-2.4, 10.97, 27.11], [-7.18, 13.27, 27.35], [-9.24, 15.36, 26.94], [-9.44, 18.1, 26.89], [-4.28, 12.93, 26.37]], "relaxed_positions_A": [[-7.44, 12.4, 6.55], [-9.92, 9.92, 6.52], [-9.91, 9.93, 10.02], [-7.44, 12.4, 10.04], [-7.44, 12.4, 13.54], [-9.92, 9.92, 13.54], [-4.96, 14.88, 17.05], [-7.44, 12.4, 17.05], [-7.31, 12.36, 20.58], [-4.96, 14.95, 20.47], [-10.2, 10.6, 23.82], [-6.66, 12.47, 24.24], [-12.39, 12.4, 6.55], [-9.92, 14.88, 6.52], [-9.91, 14.89, 10.02], [-7.44, 17.36, 10.04], [-7.44, 17.36, 13.54], [-9.92, 14.88, 13.54], [-9.92, 14.88, 17.05], [-7.44, 17.36, 17.05], [-7.68, 17.27, 20.4], [-9.98, 14.6, 20.5], [-10.05, 14.34, 24.04], [-8.2, 17.25, 23.65], [-2.48, 7.44, 6.55], [-4.96, 4.96, 6.52], [-4.95, 4.97, 10.02], [-2.48, 7.44, 10.04], [-2.48, 7.44, 13.54], [-4.96, 4.96, 13.54], [-4.96, 4.96, 17.05], [-2.48, 7.44, 17.05], [-2.44, 7.37, 20.64], [-4.99, 4.96, 20.64], [-4.96, 4.98, 24.19], [-2.23, 7.21, 24.2], [-7.44, 7.44, 6.55], [-4.96, 9.92, 6.52], [-4.95, 9.93, 10.02], [-2.48, 12.4, 10.04], [-2.48, 12.4, 13.54], [-4.96, 9.92, 13.54], [-4.96, 9.92, 17.05], [-2.48, 12.4, 17.05], [-7.38, 7.58, 20.53], [-4.78, 9.96, 20.6], [-4.14, 9.96, 24.15], [-7.29, 8.2, 23.96], [-12.39, 17.36, 6.55], [-14.88, 14.88, 6.52], [-14.86, 14.89, 10.02], [2.48, 2.48, 10.04], [2.48, 2.48, 13.54], [0.0, 0.0, 13.54], [4.96, 4.96, 17.05], [2.48, 2.48, 17.05], [-12.48, 17.1, 20.51], [4.68, 4.89, 20.48], [4.28, 4.76, 24.0], [-12.67, 16.69, 23.86], [-2.48, 2.48, 6.55], [0.0, 4.96, 6.52], [0.01, 4.97, 10.02], [2.48, 7.44, 10.04], [2.48, 7.44, 13.54], [0.0, 4.96, 13.54], [0.0, 4.96, 17.05], [2.48, 7.44, 17.05], [2.3, 7.36, 20.51], [-0.08, 4.79, 20.68], [-0.24, 4.23, 24.28], [1.87, 6.96, 25.21], [-2.89, 6.54, 45.34], [-5.04, 8.7, 45.37], [-12.78, 16.44, 44.79], [-7.51, 11.18, 44.36], [-10.26, 11.45, 44.3], [-12.41, 13.59, 43.83], [0.2, 3.46, 44.02], [-7.32, 8.51, 43.85], [-2.55, 3.73, 43.79], [-5.22, 6.4, 43.41], [-2.54, 6.2, 42.61], [-9.54, 13.21, 42.31], [-12.14, 15.81, 42.25], [-0.07, 1.25, 42.31], [-8.9, 10.09, 41.94], [-5.76, 9.43, 41.73], [-0.63, 4.29, 41.37], [-5.66, 6.85, 40.8], [-3.7, 4.87, 40.48], [-12.48, 13.67, 40.57], [-10.53, 11.72, 40.24], [1.81, 1.87, 39.77], [-7.93, 11.6, 39.34], [-7.27, 8.45, 39.12], [-1.27, 2.44, 38.86], [-1.57, 5.22, 38.8], [-4.15, 7.82, 38.8], [-11.17, 14.84, 38.45], [-10.98, 12.17, 37.58], [-13.69, 14.88, 37.29], [-8.85, 10.06, 37.26], [0.91, 2.75, 37.24], [-3.83, 5.01, 37.22], [-5.92, 7.1, 36.85], [-6.2, 9.87, 36.54], [-0.88, 4.54, 36.09], [-8.55, 12.24, 35.63], [-10.96, 14.61, 35.58], [-3.76, 7.43, 35.13], [1.56, 2.11, 34.67], [-1.2, 2.39, 34.37], [-3.29, 4.47, 34.0], [-5.55, 9.22, 33.97], [-13.14, 14.32, 33.95], [-8.3, 9.48, 33.92], [-11.01, 12.19, 33.63], [-8.34, 12.0, 32.77], [-0.49, 4.15, 32.41], [-3.07, 6.75, 32.42], [-5.84, 7.05, 32.35], [0.16, 1.04, 32.09], [-11.58, 15.25, 31.88], [-6.42, 10.1, 31.46], [-11.48, 12.66, 30.99], [-9.52, 10.69, 30.65], [-3.41, 4.62, 30.69], [-1.46, 2.65, 30.35], [-3.99, 7.69, 29.84], [1.12, 2.57, 29.39], [-13.09, 14.31, 29.3], [-7.06, 8.21, 28.93], [-7.37, 11.02, 28.98], [-9.92, 13.63, 28.94], [-2.05, 5.73, 28.48], [-1.79, 3.09, 27.78], [-4.72, 5.84, 27.68], [0.15, 1.05, 27.31], [-4.94, 8.56, 27.19], [-9.65, 10.83, 27.51], [-11.67, 12.94, 27.0], [-12.03, 15.68, 26.87], [-7.01, 10.33, 26.38], [-0.41, 9.02, 45.34], [-2.56, 11.18, 45.37], [-10.3, 18.92, 44.79], [-5.03, 13.66, 44.36], [-7.78, 13.93, 44.3], [-9.93, 16.07, 43.83], [2.68, 5.94, 44.02], [-4.85, 10.99, 43.85], [-0.07, 6.21, 43.79], [-2.74, 8.88, 43.41], [-0.06, 8.68, 42.61], [-7.06, 15.69, 42.31], [-9.66, 18.28, 42.25], [2.41, 3.73, 42.31], [-6.42, 12.57, 41.94], [-3.28, 11.91, 41.73], [1.85, 6.77, 41.37], [-3.18, 9.33, 40.8], [-1.22, 7.35, 40.48], [-10.0, 16.15, 40.57], [-8.05, 14.2, 40.24], [4.28, 4.35, 39.77], [-5.45, 14.07, 39.34], [-4.79, 10.93, 39.12], [1.21, 4.92, 38.86], [0.91, 7.7, 38.8], [-1.67, 10.3, 38.8], [-8.69, 17.32, 38.45], [-8.5, 14.65, 37.58], [-11.21, 17.36, 37.29], [-6.37, 12.54, 37.26], [3.39, 5.22, 37.24], [-1.35, 7.49, 37.22], [-3.44, 9.58, 36.85], [-3.72, 12.35, 36.54], [1.6, 7.02, 36.09], [-6.07, 14.72, 35.63], [-8.48, 17.09, 35.58], [-1.29, 9.91, 35.13], [4.04, 4.59, 34.67], [1.28, 4.87, 34.37], [-0.81, 6.95, 34.0], [-3.07, 11.7, 33.97], [-10.66, 16.8, 33.95], [-5.82, 11.96, 33.92], [-8.53, 14.67, 33.63], [-5.86, 14.48, 32.77], [1.99, 6.63, 32.41], [-0.59, 9.23, 32.42], [-3.36, 9.53, 32.35], [2.64, 3.52, 32.09], [-9.1, 17.73, 31.88], [-3.98, 12.56, 31.46], [-8.99, 15.16, 31.0], [-7.06, 13.18, 30.63], [-0.93, 7.07, 30.7], [1.03, 5.14, 30.35], [-1.55, 10.14, 29.88], [3.63, 5.02, 29.44], [-10.61, 16.78, 29.28], [-4.59, 10.72, 28.92], [-4.92, 13.5, 28.97], [-7.46, 16.09, 28.9], [0.44, 8.18, 28.54], [0.62, 5.5, 27.78], [-2.14, 8.35, 27.52], [2.67, 3.54, 27.32], [-2.46, 11.05, 27.18], [-7.2, 13.3, 27.37], [-9.25, 15.39, 26.96], [-9.44, 18.16, 26.94], [-4.27, 13.02, 26.39]], "largest_force_eV_per_A": 0.018}, "notes_on_the_results": {"warnings": ["The joined cell has rearranged, moving an atom of I in KI by 1.4 Å, and another search could end elsewhere."]}, "run_times": ["structure search with the learned potential PET-MAD and D3 (216 atoms): 396 s on 16 vCPUs (AMD EPYC).", "r²SCAN+rVV10 potentials and edges of a bulk crystal in our DFT code (2 atoms): 4 s on 16 vCPUs (AMD EPYC).", "HSE06 band edges of a bulk crystal in our DFT code (2 atoms): 7 s on 16 vCPUs (AMD EPYC).", "r²SCAN+rVV10 relaxation of a slab in our DFT code (216 atoms): 1,002 s on 60 vCPUs (Intel Xeon).", "r²SCAN+rVV10 single point of a slab in our DFT code, 3 runs (216 atoms): 826 to 911 s each on 60 vCPUs (Intel Xeon).", "r²SCAN+rVV10 relaxation of a slab in our DFT code, 8 runs (72 to 216 atoms): 93 to 4,562 s each on 16 vCPUs (AMD EPYC, Intel Xeon).", "r²SCAN+rVV10 single point of a slab in our DFT code, 4 runs (72 to 144 atoms): 236 to 889 s each on 16 vCPUs (Intel Xeon).", "r²SCAN+rVV10 relaxation of a slab in our DFT code, with no result as it stopped with an error, 2 runs: 1,340 to 2,288 s each on 16 vCPUs (Intel Xeon)."]}